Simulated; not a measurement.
{"formula": "Fr2RbYBr6", "space_group": "Fm-3m", "property": "Bader charges", "method": {"name": "r²SCAN+rVV10, with Bader's analysis of the density", "program": "our DFT code", "known_error": "In our tests on over 100 crystals, our DFT code's and VASP's mean charges of an element differed by 0.01 e in the median, and by about 0.3 e at most, in perchlorates, where our DFT code's match a calculation with all the electrons."}, "notes": ["A Bader charge is not an oxidation state: in a salt it's usually smaller, and in an alloy it also counts how the atoms share the space.", "Our own script averages the atoms' charges, and gives any maximum of the density on a bond between two like atoms of a non-metal or metalloid to those atoms.", "The values leave out spin–orbit coupling.", "The remaining notes are on the crystal's structure and ground state.", "Nearly all the compounds of Fr from which the hull is built are copies of like elements' compounds, so a missing competing phase is likelier than usual.", "The gap of a halide in r²SCAN+rVV10 is typically 25 to 35% too narrow, by our tests."], "values": {"mean_charges_e": {"Fr": 0.89, "Rb": 0.82, "Y": 2.09, "Br": -0.78}, "mean_basin_volumes_Å3": {"Fr": 50.6, "Rb": 25.6, "Y": 14.3, "Br": 45.4}}, "structure": {"cell": {"a": 11.885}, "sites": [["Fr", "8c", 0.25, 0.25, 0.25], ["Rb", "4a", 0, 0, 0], ["Y", "4b", 0.5, 0.5, 0.5], ["Br", "24e", 0.2673, 0, 0]], "relaxed_in": "r²SCAN+rVV10", "starting_structure": "a guess, made by putting other elements into another crystal's structure, with its cell estimated from like compounds, by learned potentials and a fit to DFT's volumes"}, "ground_state": {"method": "r²SCAN+rVV10", "program": "our DFT code", "energy_above_hull_meV_per_atom": 31, "magnetic_order": "none"}, "run_times": {"this_property": ["Our DFT code, r²SCAN+rVV10 single point with Bader charges (10 atoms, 5×5×5 k-mesh): 22 s on 4 vCPUs (Intel Xeon)."]}}